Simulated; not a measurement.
{"material": "I4/mmm Pt₂Si(112) on I-42d ZnSiAs₂(101)", "family": "metals on semiconductors and insulators", "design": {"substrate": "ZnSiAs2", "film": "Pt2Si", "fit": 1}, "method": "One abrupt interface between two stoichiometric slabs in vacuum, at 0 K, with the film strained to the substrate. Indices are on the axes of each space group's standard setting. Each crystal was relaxed beforehand in r²SCAN+rVV10 in VASP. The learned potential PET-MAD ranked its faces and endings, and with D3 chose the arrangement, and but for magnetic metals and some other magnets set the film's thinning and inner displacements and each slab's far face, which DFT holds as they are. r²SCAN+rVV10 in our DFT code (PAW, 480 eV, dipole correction) relaxed up to 6 Å on each side of the interface, and the same atoms of each slab alone, for up to three pairs of endings. The values are those of the pair with the highest work of separation less the cost of its two cuts, which is the potential's less what the bare slabs gain in DFT. Band edges are those of the unstrained bulk crystals in HSE06, plus any spin–orbit shift from r²SCAN in VASP, lined up by the atoms' potentials in each slab's middle, and followed to the interface along any field there.", "check_against_measurements": {"summary": "The barriers were compared with published measurements on 249 pairs, whatever face was measured and with a pair's two barriers related by its measured gap, and were 0.45 eV off for electrons and 0.53 for holes (root mean square), with the largest misses on wide gaps. Their differences between two substrates under one metal beat predicting none, though for electrons only narrowly without the gaps of over 5 eV, but those between two metals on one substrate didn't: they were 0.44 eV off against 0.38, though 70% of those measured at 0.2 eV or more had the right sign. The works were compared with those of 62 pairs, mostly from liquid drops on ceramics or glass and then raised by 28% (the median by which the solid metals' calculated surface energies exceed their liquids' measured surface tensions), and were 0.76 J/m² too high on average, most of all on nitrides, SiC and diamond, and their differences were worse than predicting none (1.04 against 0.54 J/m²). The dipole is unchecked. Where two metals' barriers were calculated to differ by 0.65 eV or more, the measured difference was typically a third of that, so a ranking of metals is the calculation's, and may not hold in real contacts. The 25 electron barriers that were calculated at 0.6 eV or less, with 1.5 eV or more for holes, were 0.5 eV too low on average. About a fifth of the library was added after this comparison: most of its magnets, ordered alloys and semimetals, every crystal of over 24 atoms, and those with Pr, Nd or a noble gas. Eleven electron barriers with those metals, seven of them Cr's, were then 0.77 eV off, or 0.43 without Cr on BN, which was 2.2 eV too low. Three more were stopped unfinished.", "properties": {"electron barrier": {"bar": "missed, with an error in a change of substrate of 0.63 eV, against a bar of 0.40 and 1.31 for predicting no change", "least_change_taken_as_resolved": "0.65 eV"}, "hole barrier": {"bar": "missed, with an error in a change of substrate of 0.80 eV, against a bar of 0.40 and 1.71 for predicting no change", "least_change_taken_as_resolved": "0.8 eV"}}, "failed": {"a barrier's change between two metals on one substrate": "an error of 0.44 eV, against a bar of 0.40 and 0.38 for predicting no change", "work of separation": "an error in a change of 1.04 J/m², against a bar of 0.45 and 0.54 for predicting no change"}}, "known_limit": "Against measurements of liquid metals on crystals with a gap, this method's works of separation did worse than predicting no change. They are those of ideal, clean faces, and can be many times the measured ones, above all on diamond, SiC and nitrides. Our DFT code often warns that a k-mesh, which is shifted off Γ, lacks the crystal's symmetry. For 107 bulk crystals with that warning, the HSE06 gaps were within 0.1 eV of VASP's. Its effect on the slabs is untested.", "warnings": ["Nothing tests how far the two crystals would react in time, or whether this interface could be grown. Other faces, endings or oxygen contents can give very different values."], "caution": "Some of these results are doubtful; see the notes after them.", "substrate": {"formula": "ZnSiAs2", "space_group": "I-42d", "lattice_lengths_A": [5.592, 5.592, 10.902], "face": "(101)", "cells_in_the_ending": 2, "outer_planes_before_relaxing": "Zn, As at 0.6 Å, Zn at 1.2 Å, As₂ at 1.9 Å", "on_the_relaxed_bare_face": "each element's outermost atom lies at a depth of 0.0 Å for As, 0.5 Å for Zn and 2.0 Å for Si", "hse06_gap_eV": 1.69, "r2scan_rvv10_gap_without_spin_orbit_coupling_eV": 1.37, "spin_orbit_coupling_included": true, "bare_ionisation_energy_eV": 5.19, "bare_electron_affinity_eV": 3.5}, "film": {"formula": "Pt2Si", "space_group": "I4/mmm", "lattice_lengths_A": [3.938, 3.938, 5.954], "face": "(112)", "cells_in_the_ending": 1, "outer_planes_before_relaxing": "Pt₂Si, Pt₂Si at 2.0 Å", "on_the_relaxed_bare_face": "each element's outermost atom lies at a depth of 0.0 Å for Si and 0.1 Å for Pt", "note": "The lattice lengths are the unstrained crystal's, and the bare levels the strained film's.", "bare_work_function_eV": 5.35}, "fit": "3 cells of Pt₂Si(112) on 2 of ZnSiAs₂(101), with [1-10] along [010], in 68.5 Å² and 134 atoms; the film is strained by +0.4% and +0.2% in the plane and −0.2% along its normal", "values": {"electron_barrier_eV": 1.22, "hole_barrier_eV": 0.47, "work_of_separation_J_per_m2": 1.55, "shortest_distance_across_A": 2.43, "interface_dipole_eV": 0.63}, "standard_errors": {}, "definitions": {"electron_barrier_eV": "The substrate's conduction edge less the Fermi level.", "hole_barrier_eV": "The Fermi level less the substrate's valence edge.", "work_of_separation_J_per_m2": "The energy to part the interface into two relaxed slabs, with the film still strained.", "shortest_distance_across_A": "The shortest distance between an atom of the substrate and one of the film.", "interface_dipole_eV": "How far joining raises the film's levels against the substrate's, from where a common vacuum level puts them."}, "search": ["the learned potential PET-MAD, with D3's dispersion, relaxed 32 placings, and has a work of separation of 1.72 J/m² for this one", "ZnSiAs₂(101) is made neutral by a partly filled outer plane, and ends, before relaxing and in 2 cells of its face, in Zn, As at 0.6 Å, Zn at 1.2 Å, As₂ at 1.9 Å", "Pt₂Si ends, before relaxing and in one cell of its face, in Pt₂Si, Pt₂Si at 2.0 Å"], "other_endings": [], "bonding": "shortest distance across 2.43 Å (Pt–Si, the film's atom first); contacts within 1.17 times their covalent radii and 0.7 Å of both atoms' shortest: Pt–Si 1.5 per nm² at 2.43 Å, Pt–Zn 8.8 per nm² at 2.46–2.70 Å, Si–As 1.5 per nm² at 2.52 Å, Pt–As 5.8 per nm² at 2.55–2.70 Å", "structure": {"cell_A": [[5.592, 0.0, 0.0], [0.0, 12.252, 0.0], [0.0, 0.0, 50.4]], "symbols": "Zn As Zn As As Si Si As As Si Si As As Zn Zn As As Zn Zn As As Si Si As As Si Si As As Zn Zn As As Zn Zn As As Si Si As As Si Si As As Zn Zn As As Zn Zn As As Si Si As As Si Si As As Zn Zn As As Zn Zn As As Si Si As As Si Si As As Zn As Zn Pt Pt Si Pt Pt Si Pt Pt Si Pt Pt Si Pt Pt Si Pt Pt Si Pt Pt Si Pt Pt Si Pt Pt Si Pt Pt Si Pt Pt Si Pt Pt Si Pt Pt Si Pt Pt Si Pt Pt Si Pt Pt Si Pt Pt Si Pt Pt Si", "substrate_atoms": 80, "positions_from_the_learned_potential_A": [[0.09, 0.06, 7.59], [1.81, 1.49, 7.08], [0.43, 3.08, 8.31], [4.02, 11.01, 8.57], [1.57, 5.23, 8.48], [2.78, 0.74, 9.09], [0.32, 6.82, 9.62], [1.38, 8.84, 9.53], [4.14, 2.59, 9.77], [5.56, 10.58, 10.36], [2.82, 4.46, 10.34], [1.4, 0.14, 10.95], [4.14, 6.33, 10.98], [0.02, 2.03, 11.63], [2.72, 8.25, 11.56], [4.25, 10.02, 12.25], [1.48, 3.9, 12.22], [2.8, 11.87, 12.86], [5.59, 5.75, 12.86], [4.19, 1.5, 13.54], [1.4, 7.63, 13.54], [2.8, 3.32, 14.1], [5.59, 9.45, 14.1], [1.33, 11.3, 14.72], [4.12, 5.17, 14.72], [5.59, 0.9, 15.34], [2.8, 7.02, 15.34], [1.4, 2.71, 15.9], [4.19, 8.84, 15.9], [5.59, 4.6, 16.59], [2.8, 10.72, 16.59], [4.26, 0.32, 17.21], [1.47, 6.45, 17.21], [2.8, 2.17, 17.83], [5.59, 8.3, 17.83], [4.19, 4.05, 18.52], [1.4, 10.18, 18.52], [2.8, 5.87, 19.08], [5.59, 12.0, 19.08], [1.33, 1.6, 19.7], [4.12, 7.72, 19.7], [5.59, 3.45, 20.32], [2.8, 9.57, 20.32], [1.4, 5.27, 20.88], [4.19, 11.39, 20.88], [5.59, 7.15, 21.56], [2.8, 1.02, 21.56], [4.26, 2.87, 22.18], [1.47, 9.0, 22.18], [2.8, 4.72, 22.81], [5.59, 10.85, 22.81], [4.19, 6.61, 23.49], [1.4, 0.48, 23.49], [2.8, 8.42, 24.05], [5.59, 2.3, 24.05], [1.33, 4.15, 24.67], [4.12, 10.27, 24.67], [5.59, 6.0, 25.29], [2.8, 12.13, 25.29], [1.4, 7.82, 25.85], [4.19, 1.69, 25.85], [0.05, 9.73, 26.47], [2.78, 3.55, 26.56], [4.26, 5.4, 27.17], [1.46, 11.57, 27.15], [2.82, 7.26, 27.74], [0.0, 1.17, 27.83], [4.21, 9.17, 28.31], [1.41, 3.03, 28.53], [2.86, 10.99, 28.97], [0.0, 4.82, 29.05], [1.34, 6.7, 29.6], [4.06, 0.62, 29.7], [0.09, 8.68, 30.08], [2.6, 2.41, 30.49], [1.19, 10.68, 30.59], [4.23, 4.09, 30.92], [2.79, 5.99, 31.39], [4.1, 8.53, 31.82], [3.54, 0.27, 32.05], [1.88, 0.55, 43.2], [4.6, 0.55, 43.2], [3.24, 2.59, 43.32], [4.64, 2.58, 41.26], [1.83, 2.58, 41.26], [0.44, 0.53, 41.32], [1.84, 0.51, 39.27], [4.63, 0.51, 39.27], [3.24, 2.55, 39.28], [4.62, 2.52, 37.22], [1.85, 2.5, 37.26], [0.44, 0.51, 37.25], [1.84, 0.5, 35.22], [4.63, 0.48, 35.23], [3.26, 2.51, 35.05], [4.72, 2.51, 33.04], [1.92, 2.22, 32.78], [0.41, 0.41, 33.23], [1.88, 4.63, 43.2], [4.6, 4.64, 43.2], [3.24, 6.68, 43.32], [4.64, 6.66, 41.26], [1.83, 6.66, 41.26], [0.44, 4.62, 41.32], [1.84, 4.59, 39.27], [4.63, 4.59, 39.27], [3.24, 6.63, 39.28], [4.65, 6.59, 37.29], [1.83, 6.6, 37.29], [0.44, 4.54, 37.26], [1.91, 4.46, 35.33], [4.68, 4.52, 35.23], [3.25, 6.58, 35.28], [4.54, 6.51, 33.28], [1.64, 6.53, 33.51], [0.59, 4.4, 33.31], [1.88, 8.72, 43.2], [4.6, 8.72, 43.2], [3.24, 10.76, 43.32], [4.64, 10.75, 41.26], [1.83, 10.75, 41.26], [0.44, 8.7, 41.32], [1.84, 8.67, 39.27], [4.63, 8.67, 39.27], [3.24, 10.71, 39.28], [4.63, 10.74, 37.28], [1.83, 10.73, 37.27], [0.44, 8.67, 37.3], [1.85, 8.68, 35.33], [4.61, 8.65, 35.38], [3.18, 10.69, 35.22], [4.63, 10.62, 33.31], [1.82, 10.7, 33.04], [0.46, 8.6, 33.37]], "relaxed_positions_A": [[0.09, 0.06, 7.59], [1.81, 1.49, 7.08], [0.43, 3.08, 8.31], [4.02, 11.01, 8.57], [1.57, 5.23, 8.48], [2.78, 0.74, 9.09], [0.32, 6.82, 9.62], [1.38, 8.84, 9.53], [4.14, 2.59, 9.77], [5.56, 10.58, 10.36], [2.82, 4.46, 10.34], [1.4, 0.14, 10.95], [4.14, 6.33, 10.98], [0.02, 2.03, 11.63], [2.72, 8.25, 11.56], [4.25, 10.02, 12.25], [1.48, 3.9, 12.22], [2.8, 11.87, 12.86], [5.59, 5.75, 12.86], [4.19, 1.5, 13.54], [1.4, 7.63, 13.54], [2.8, 3.32, 14.1], [5.59, 9.45, 14.1], [1.33, 11.3, 14.72], [4.12, 5.17, 14.72], [5.59, 0.9, 15.34], [2.8, 7.02, 15.34], [1.4, 2.71, 15.9], [4.19, 8.84, 15.9], [5.59, 4.6, 16.59], [2.8, 10.72, 16.59], [4.26, 0.32, 17.21], [1.47, 6.45, 17.21], [2.8, 2.17, 17.83], [5.59, 8.3, 17.83], [4.19, 4.05, 18.52], [1.4, 10.18, 18.52], [2.8, 5.87, 19.08], [5.59, 12.0, 19.08], [1.33, 1.6, 19.7], [4.12, 7.72, 19.7], [5.59, 3.45, 20.32], [2.8, 9.57, 20.32], [1.4, 5.27, 20.88], [4.19, 11.39, 20.88], [5.59, 7.15, 21.56], [2.8, 1.02, 21.56], [4.26, 2.87, 22.18], [1.47, 9.0, 22.18], [2.8, 4.72, 22.81], [5.59, 10.85, 22.81], [4.19, 6.61, 23.49], [1.4, 0.48, 23.49], [2.8, 8.42, 24.05], [5.59, 2.3, 24.05], [1.33, 4.15, 24.67], [4.12, 10.27, 24.67], [5.59, 6.0, 25.29], [2.8, 12.13, 25.29], [1.4, 7.82, 25.85], [4.19, 1.69, 25.85], [0.05, 9.74, 26.47], [2.78, 3.55, 26.57], [4.25, 5.42, 27.16], [1.46, 11.58, 27.16], [2.83, 7.29, 27.75], [-0.01, 1.18, 27.83], [4.23, 9.19, 28.34], [1.4, 3.04, 28.53], [2.85, 11.01, 28.99], [0.01, 4.85, 29.02], [1.34, 6.72, 29.6], [4.07, 0.62, 29.72], [0.09, 8.68, 30.11], [2.62, 2.44, 30.48], [1.18, 10.69, 30.62], [4.24, 4.13, 30.86], [2.81, 5.99, 31.37], [4.08, 8.58, 31.84], [3.55, 0.29, 32.09], [1.89, 0.47, 43.2], [4.6, 0.48, 43.2], [3.24, 2.52, 43.32], [4.65, 2.5, 41.25], [1.83, 2.5, 41.25], [0.44, 0.46, 41.32], [1.84, 0.43, 39.27], [4.64, 0.43, 39.27], [3.24, 2.47, 39.28], [4.63, 2.48, 37.21], [1.85, 2.45, 37.24], [0.44, 0.45, 37.27], [1.86, 0.48, 35.25], [4.64, 0.45, 35.28], [3.3, 2.47, 35.02], [4.73, 2.55, 33.0], [1.95, 2.3, 32.81], [0.42, 0.5, 33.27], [1.89, 4.56, 43.2], [4.6, 4.56, 43.2], [3.24, 6.6, 43.32], [4.65, 6.59, 41.25], [1.83, 6.59, 41.25], [0.44, 4.54, 41.32], [1.84, 4.51, 39.27], [4.64, 4.51, 39.27], [3.24, 6.55, 39.28], [4.65, 6.53, 37.28], [1.83, 6.54, 37.27], [0.45, 4.48, 37.26], [1.9, 4.41, 35.27], [4.68, 4.5, 35.22], [3.24, 6.54, 35.29], [4.55, 6.55, 33.32], [1.67, 6.56, 33.48], [0.55, 4.48, 33.26], [1.89, 8.64, 43.2], [4.6, 8.64, 43.2], [3.24, 10.68, 43.32], [4.65, 10.67, 41.25], [1.83, 10.67, 41.25], [0.44, 8.62, 41.32], [1.84, 8.6, 39.27], [4.64, 8.6, 39.27], [3.24, 10.64, 39.28], [4.63, 10.66, 37.28], [1.82, 10.67, 37.28], [0.44, 8.6, 37.31], [1.85, 8.65, 35.34], [4.62, 8.61, 35.37], [3.18, 10.66, 35.25], [4.63, 10.64, 33.37], [1.81, 10.81, 33.09], [0.5, 8.64, 33.36]], "largest_force_eV_per_A": 0.057}, "notes_on_the_results": {"warnings": ["ZnSiAs₂'s bare levels, and so the dipole, are those of its partly filled plane, and may be far from a real surface's. So may the line-up, where the crystals hardly bond.", "The joined cell has rearranged, moving an atom of Zn in ZnSiAs₂ by 2.9 Å, and another search could end elsewhere.", "The crystals have begun to react or mix, and the values include that. These atoms have lost at least half of their shortest bonds to their own crystal, and are bonded to the other: 1 Zn of ZnSiAs₂ (from As to Pt)."]}, "run_times": ["structure search with the learned potential PET-MAD and D3 (134 atoms): 307 s on 16 vCPUs (Intel Xeon).", "r²SCAN+rVV10 potentials and edges of a bulk crystal in our DFT code (8 atoms): 8 s on 16 vCPUs (AMD EPYC).", "HSE06 band edges of a bulk crystal in our DFT code (8 atoms): 18 s on 16 vCPUs (Intel Xeon).", "r²SCAN+rVV10 relaxation of a slab in our DFT code, 3 runs (54 to 134 atoms): 109 to 560 s each on 16 vCPUs (Intel Xeon).", "r²SCAN+rVV10 single point of a slab in our DFT code, 3 runs (54 to 134 atoms): 91 to 650 s each on 16 vCPUs (Intel Xeon)."]}